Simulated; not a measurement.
{"formula": "MoO3", "space_group": "P-1", "property": "orbital make-up of the electronic states", "method": {"name": "r²SCAN, with Löwdin's projections of the states", "program": "our DFT code", "known_error": "In our tests on 61 crystals, our DFT code and VASP agreed within 0.05 eV on a centre and 1 point on a share nine times in ten, but another choice of orbitals often changes a share by 10 to 60% of itself, and typically moves a centre by 0.1 eV, or by 0.3 for an early metal's d and 0.7 for a metal's p."}, "notes": ["Our DFT code projects the states on free atoms' orbitals, made orthogonal by Löwdin's method, and our own script averages over energy, so counts and shares are approximate.", "A shell's centre is the mean energy of the middle 80% of its filled states, over all its element's atoms, and its marks are the means around their 10% and 90% points. Its count includes its share of the bonds, so a formally empty shell has one too.", "What a shell has below the lowest energy that is counted, as in the 2s bands of N, O and F, is left out, so its count can be short.", "Energies are from the valence-band top, and states are counted down to −12 eV. A shell may have gaps between its marks, so its centre is a mean and needn't be a level. Weight in a distant band can pull a mark far out, and the centre too.", "The shares of the highest filled and the lowest empty state are means over any states that are degenerate with them. Those within 0.3 eV can differ, since a flatter band nearby can outweigh that state.", "The rest of the states lies in shells that aren't named, such as most elements' outer s, or in no orbital, as between the atoms. Most metals' empty p shells aren't projected on, so their neighbours' counts and shares take in part of that weight.", "The remaining notes are on the crystal's structure and ground state.", "The gap in r²SCAN is typically 20 to 30% too narrow, by our tests."], "structure": {"cell": {"a": 7.243, "b": 7.555, "c": 7.821, "alpha": 88.72, "beta": 88.91, "gamma": 88.82}, "sites": [["Mo", "2i", 0.2589, 0.0384, 0.288], ["Mo", "2i", 0.2493, 0.5331, 0.7085], ["Mo", "2i", 0.2508, 0.5419, 0.2129], ["Mo", "2i", 0.241, 0.0296, 0.7925], ["O", "2i", 0.0009, 0.9649, 0.7881], ["O", "2i", 0.0023, 0.4635, 0.2842], ["O", "2i", 0.2072, 0.0506, 0.5031], ["O", "2i", 0.2109, 0.5518, 0.9967], ["O", "2i", 0.2141, 0.2599, 0.7871], ["O", "2i", 0.2102, 0.7604, 0.2763], ["O", "2i", 0.2872, 0.2598, 0.224], ["O", "2i", 0.2891, 0.7605, 0.7133], ["O", "2i", 0.2889, 0.4838, 0.4968], ["O", "2i", 0.2917, 0.9825, 0.0032], ["O", "2i", 0.4975, 0.4634, 0.7884], ["O", "2i", 0.4993, 0.9641, 0.2924]], "relaxed_in": "r²SCAN", "starting_structure": "a guess, made by putting other elements into another crystal's structure, and relaxing or resizing it with learned potentials"}, "values": {"filled_shells": {"Mo 4d": {"electrons_per_atom": 3.3, "centre_eV": -4.2, "lower_mark_eV": -5.9, "upper_mark_eV": -2.5}, "O 2p": {"electrons_per_atom": 4.7, "centre_eV": -2.53, "lower_mark_eV": -5.2, "upper_mark_eV": -0.6}}, "shares_within_0.3_eV_of_the_valence_band_top_percent": {"O 2p": 98, "Mo 4d": 1, "the rest": 1}, "shares_within_0.3_eV_of_the_conduction_band_bottom_percent": {"Mo 4d": 72, "O 2p": 24, "the rest": 3}, "shares_of_the_highest_filled_state_percent": {"O 2p": 99, "the rest": 1}, "shares_of_the_lowest_empty_state_percent": {"Mo 4d": 74, "O 2p": 23, "the rest": 3}}, "ground_state": {"method": "r²SCAN", "program": "our DFT code", "energy_above_hull_meV_per_atom": 0, "magnetic_order": "none"}, "run_times": {"this_property": ["Our DFT code, r²SCAN single point with density of states (32 atoms, 4×4×4 k-mesh, 448-point k-mesh for the density of states): 2.0 min on 16 vCPUs (AMD EPYC)."]}}